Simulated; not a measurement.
{"title": "Electromigration through the bulk of CaSi2: activation energies and diffusion coefficients", "crystal": {"formula": "CaSi2", "structure": "space group R-3m", "space group": "R-3m (166)", "r²SCAN conventional cell's edges in Å, and its angles": [3.869, 3.869, 30.319, 90.0, 90.0, 120.0]}, "method": "Plane-wave PAW DFT in our DFT code, in a periodic cell of 96 sites, at the perfect crystal's lattice at 0 K, with no spin–orbit coupling or zero-point energy. The learned potential PET-MAD proposed the starting structures, and gives none of the values. Structures and vibrations are r²SCAN's, without spin, with 0.25 eV of Gaussian smearing and k-points about 0.23 Å⁻¹ apart. Energies are single points on an interpolated mesh that is three times as fine, extrapolated from 0.15 eV of smearing to none, each with a search for lower electronic and magnetic states at 0.41 Å⁻¹. PBEsol and RPBE take those structures, scaled to their own volumes of the crystal. The smooth cutoff's middle is 360 eV in r²SCAN and 360 eV in the others. Each energy is corrected to zero pressure, by r²SCAN's stress and bulk modulus. Saddles are from climbing-image elastic bands, and each carrier counts only the lowest routes that were found. The Ca antisite with a vacancy needed a wider cell, of 150 sites, which has its own k-points, and its softest vibrations raised to 1.0 THz. The Si antisite with a vacancy needed a wider cell, of 150 sites, which has its own k-points, and its softest vibrations raised to 1.0 THz.", "lab_check": "This method missed its lab check. The main method differed from the measured values of 12 energies of vacancies' formation and migration by 12% on average; 5 elements' activation energies of self-diffusion by 3% on average; 5 elements' diffusion coefficients at high temperatures by a factor of 6.9 on average (all too low); 7 tracers' activation energies in compounds by 27% on average (5 too high); and 4 tracers' diffusion coefficients in compounds by a factor of 110 on average (all too low). Those are in Al, Co, Cu, Mo, MoSi2, Ni2Si, Ni3Al, NiAl, TiAl and W, and we found no firm value for Ru, Rh or Ir. Only the compounds' tracers were outside our limits. Compounds were taken as exactly stoichiometric, though a slight excess of one element can move their energies by more than these misses.", "our_tests": "In r²SCAN, in five or six crystals of high symmetry, cells of over twice the size moved 24 single defects' formation energies by 2% on average (0.13 eV at most), and 10 vacancies' barriers by 2% (0.08 eV). One of those cells' 9 searches for an interstitial missed its lowest form, by 0.2 eV. Denser k-points moved such energies by under 1% on average, and prefactors by up to threefold. A second search, on another potential, repeated 20 of 20 defects' barriers, and VASP's single points differed on 13 by under 1% on average (0.04 eV at most). A search can still miss a lower form or route. ", "about": "A current moves atoms by biasing their diffusion, and this gives that diffusion through the bulk, from the listed carriers alone. Their walks' count of parallel paths can be threefold off. A narrow line's surfaces and boundaries are usually faster. An activation energy is the slope of an Arrhenius plot at 300 °C, and includes the carrier's formation. An element's D is its drift speed under a unit force on its atoms, times kT. It counts only net transport. Cycles that swap like atoms add nothing to it, so a tracer can diffuse many times faster, with a lower activation energy. The faster element's drift first changes the composition, while a void needs whole formula units to leave, whose D is that with the composition kept. The divacancy has one vacancy of each element, and an antisite's vacancy is on the sites that the antisite has joined. Defects are dilute and in equilibrium, which a real film may be far from at 400 °C or less. All methods take their entropies from r²SCAN's classical harmonic vibrations, with any under 1.0 THz raised to that, and with an even thermal expansion to first order. Electrons' and spins' entropies are left out. A compound's formation energies are effective ones: the slope of the Arrhenius plot of a defect's number at 300 °C, at a fixed composition, which is about zero for the defect that holds an excess. An excess of either element is held in solution, though a real crystal may shed it as another phase. The temperatures stand for a working chip, an accelerated test and the hottest step in making its wiring, at zero pressure. The current's force isn't calculated here.", "by composition": {"stoichiometric": {"in the basal plane": {"each carrier's activation energy at its limiting saddle, eV": {"Ca vacancy": {"r²SCAN": 2.21, "PBEsol": 2.18, "RPBE": 1.92}, "Si vacancy": {"r²SCAN": 1.35, "PBEsol": 1.13, "RPBE": 1.07}, "Ca antisite with a vacancy": {"r²SCAN": 5.49, "PBEsol": 5.42, "RPBE": 4.83}, "Si antisite with a vacancy": {"r²SCAN": 3.58, "PBEsol": 3.01, "RPBE": 3.06}, "divacancy": {"r²SCAN": 2.65, "PBEsol": 2.8, "RPBE": 2.27}, "Ca interstitial": {"r²SCAN": 4.88, "PBEsol": 4.21, "RPBE": 4.26}, "Si interstitial": {"r²SCAN": 2.51, "PBEsol": 1.83, "RPBE": 2.16}}, "Ca": {"set mainly, in r²SCAN at 300 °C, by the": "Ca vacancy", "activation energy, eV": {"r²SCAN": 2.21, "PBEsol": 2.18, "RPBE": 1.92, "spread": "0.29 eV, or 14% of their mean size"}, "r²SCAN prefactor, cm²/s": 0.3, "r²SCAN activation volume, in atoms' volumes": 0.88, "log10 of D, in cm²/s": {"100 °C": {"r²SCAN": -30.3, "PBEsol": -30.3, "RPBE": -26.4, "spread": 3.9}, "300 °C": {"r²SCAN": -19.9, "PBEsol": -19.9, "RPBE": -17.3, "spread": 2.6}, "400 °C": {"r²SCAN": -17.0, "PBEsol": -17.1, "RPBE": -14.8, "spread": 2.3}}}, "Si": {"set mainly, in r²SCAN at 300 °C, by the": "Si vacancy", "activation energy, eV": {"r²SCAN": 1.35, "PBEsol": 1.13, "RPBE": 1.07, "spread": "0.28 eV, or 24% of their mean size"}, "r²SCAN prefactor, cm²/s": 0.03, "r²SCAN activation volume, in atoms' volumes": 0.34, "log10 of D, in cm²/s": {"100 °C": {"r²SCAN": -19.8, "PBEsol": -16.7, "RPBE": -16.0, "spread": 3.8}, "300 °C": {"r²SCAN": -13.4, "PBEsol": -11.4, "RPBE": -11.0, "spread": 2.4}, "400 °C": {"r²SCAN": -11.7, "PBEsol": -9.9, "RPBE": -9.6, "spread": 2.1}}}, "whole formula units": {"set mainly, in r²SCAN at 300 °C, by the": "Ca vacancy", "activation energy, eV": {"r²SCAN": 2.21, "PBEsol": 2.18, "RPBE": 1.92, "spread": "0.29 eV, or 14% of their mean size"}, "r²SCAN prefactor, cm²/s": 1.0, "r²SCAN activation volume, in atoms' volumes": 0.88, "log10 of D, in cm²/s": {"100 °C": {"r²SCAN": -29.8, "PBEsol": -29.8, "RPBE": -25.9, "spread": 3.9}, "300 °C": {"r²SCAN": -19.4, "PBEsol": -19.5, "RPBE": -16.9, "spread": 2.6}, "400 °C": {"r²SCAN": -16.5, "PBEsol": -16.6, "RPBE": -14.4, "spread": 2.2}}}}, "along c": {"each carrier's activation energy at its limiting saddle, eV": {"Ca vacancy": {"r²SCAN": 6.42, "PBEsol": 6.24, "RPBE": 5.57}, "Si vacancy": {"r²SCAN": 6.19, "PBEsol": 5.41, "RPBE": 5.37}, "Ca antisite with a vacancy": {"r²SCAN": 7.34, "PBEsol": 7.23, "RPBE": 6.43}, "Si antisite with a vacancy": {"r²SCAN": 6.25, "PBEsol": 5.54, "RPBE": 5.38}, "divacancy": {"r²SCAN": 5.21, "PBEsol": 5.35, "RPBE": 4.49}, "Ca interstitial": {"r²SCAN": 7.0, "PBEsol": 6.46, "RPBE": 6.09}, "Si interstitial": "no route found"}, "Ca": {"set mainly, in r²SCAN at 300 °C, by the": "divacancy", "activation energy, eV": {"r²SCAN": 5.21, "PBEsol": 5.36, "RPBE": 4.48, "spread": "0.88 eV, or 18% of their mean size"}, "r²SCAN prefactor, cm²/s": 900.0, "r²SCAN activation volume, in atoms' volumes": 2.65, "log10 of D, in cm²/s": {"100 °C": {"r²SCAN": -67.4, "PBEsol": -69.5, "RPBE": -57.6, "spread": 11.9}, "300 °C": {"r²SCAN": -42.9, "PBEsol": -44.2, "RPBE": -36.5, "spread": 7.7}, "400 °C": {"r²SCAN": -36.1, "PBEsol": -37.2, "RPBE": -30.6, "spread": 6.6}}}, "Si": {"set mainly, in r²SCAN at 300 °C, by the": "divacancy", "activation energy, eV": {"r²SCAN": 5.21, "PBEsol": 5.38, "RPBE": 4.48, "spread": "0.90 eV, or 18% of their mean size"}, "r²SCAN prefactor, cm²/s": 500.0, "r²SCAN activation volume, in atoms' volumes": 2.65, "log10 of D, in cm²/s": {"100 °C": {"r²SCAN": -67.7, "PBEsol": -69.6, "RPBE": -57.9, "spread": 11.7}, "300 °C": {"r²SCAN": -43.2, "PBEsol": -44.2, "RPBE": -36.8, "spread": 7.4}, "400 °C": {"r²SCAN": -36.4, "PBEsol": -37.2, "RPBE": -30.9, "spread": 6.3}}}, "whole formula units": {"set mainly, in r²SCAN at 300 °C, by the": "Si antisite with a vacancy", "activation energy, eV": {"r²SCAN": 6.24, "PBEsol": 5.38, "RPBE": 5.38, "spread": "0.86 eV, or 15% of their mean size"}, "r²SCAN prefactor, cm²/s": 80000.0, "r²SCAN activation volume, in atoms' volumes": 1.05, "log10 of D, in cm²/s": {"100 °C": {"r²SCAN": -79.4, "PBEsol": -69.4, "RPBE": -67.8, "spread": 11.6}, "300 °C": {"r²SCAN": -50.0, "PBEsol": -44.0, "RPBE": -42.4, "spread": 7.6}, "400 °C": {"r²SCAN": -41.8, "PBEsol": -37.0, "RPBE": -35.4, "spread": 6.4}}}}}, "0.2 at.% more Ca": {"in the basal plane": {"each carrier's activation energy at its limiting saddle, eV": {"Ca vacancy": {"r²SCAN": 3.67, "PBEsol": 3.74, "RPBE": 3.47}, "Si vacancy": {"r²SCAN": 0.62, "PBEsol": 0.35, "RPBE": 0.29}, "Ca antisite with a vacancy": {"r²SCAN": 2.56, "PBEsol": 2.3, "RPBE": 1.73}, "Si antisite with a vacancy": {"r²SCAN": 7.24, "PBEsol": 6.9, "RPBE": 6.94}, "divacancy": {"r²SCAN": 3.38, "PBEsol": 3.58, "RPBE": 3.05}, "Ca interstitial": {"r²SCAN": 3.42, "PBEsol": 2.65, "RPBE": 2.71}, "Si interstitial": {"r²SCAN": 3.24, "PBEsol": 2.61, "RPBE": 2.94}}, "Ca": {"set mainly, in r²SCAN at 300 °C, by the": "Ca antisite with a vacancy", "activation energy, eV": {"r²SCAN": 2.62, "PBEsol": 2.38, "RPBE": 2.97, "spread": "0.59 eV, or 22% of their mean size"}, "r²SCAN prefactor, cm²/s": 0.0001, "r²SCAN activation volume, in atoms' volumes": -0.11, "log10 of D, in cm²/s": {"100 °C": {"r²SCAN": -39.6, "PBEsol": -35.0, "RPBE": -35.3, "spread": 4.6}, "300 °C": {"r²SCAN": -27.0, "PBEsol": -23.7, "RPBE": -23.9, "spread": 3.3}, "400 °C": {"r²SCAN": -23.5, "PBEsol": -20.6, "RPBE": -19.9, "spread": 3.6}}}, "Si": {"set mainly, in r²SCAN at 300 °C, by the": "Si vacancy", "activation energy, eV": {"r²SCAN": 0.62, "PBEsol": 0.35, "RPBE": 0.29, "spread": "0.33 eV, or 78% of their mean size"}, "r²SCAN prefactor, cm²/s": 0.002, "r²SCAN activation volume, in atoms' volumes": -0.1, "log10 of D, in cm²/s": {"100 °C": {"r²SCAN": -11.2, "PBEsol": -7.5, "RPBE": -8.6, "spread": 3.7}, "300 °C": {"r²SCAN": -8.2, "PBEsol": -5.7, "RPBE": -6.8, "spread": 2.5}, "400 °C": {"r²SCAN": -7.4, "PBEsol": -5.3, "RPBE": -6.4, "spread": 2.1}}}, "whole formula units": {"set mainly, in r²SCAN at 300 °C, by the": "Ca antisite with a vacancy", "activation energy, eV": {"r²SCAN": 2.62, "PBEsol": 2.38, "RPBE": 2.97, "spread": "0.59 eV, or 22% of their mean size"}, "r²SCAN prefactor, cm²/s": 0.0004, "r²SCAN activation volume, in atoms' volumes": -0.11, "log10 of D, in cm²/s": {"100 °C": {"r²SCAN": -39.1, "PBEsol": -34.5, "RPBE": -34.8, "spread": 4.6}, "300 °C": {"r²SCAN": -26.5, "PBEsol": -23.2, "RPBE": -23.5, "spread": 3.3}, "400 °C": {"r²SCAN": -23.1, "PBEsol": -20.2, "RPBE": -19.5, "spread": 3.6}}}}, "along c": {"each carrier's activation energy at its limiting saddle, eV": {"Ca vacancy": {"r²SCAN": 7.89, "PBEsol": 7.8, "RPBE": 7.12}, "Si vacancy": {"r²SCAN": 5.46, "PBEsol": 4.63, "RPBE": 4.59}, "Ca antisite with a vacancy": {"r²SCAN": 4.41, "PBEsol": 4.11, "RPBE": 3.33}, "Si antisite with a vacancy": {"r²SCAN": 9.91, "PBEsol": 9.44, "RPBE": 9.26}, "divacancy": {"r²SCAN": 5.95, "PBEsol": 6.13, "RPBE": 5.26}, "Ca interstitial": {"r²SCAN": 5.53, "PBEsol": 4.9, "RPBE": 4.53}, "Si interstitial": "no route found"}, "Ca": {"set mainly, in r²SCAN at 300 °C, by the": "Ca antisite with a vacancy", "activation energy, eV": {"r²SCAN": 4.4, "PBEsol": 4.0, "RPBE": 3.32, "spread": "1.08 eV, or 28% of their mean size"}, "r²SCAN prefactor, cm²/s": 0.01, "r²SCAN activation volume, in atoms' volumes": -0.07, "log10 of D, in cm²/s": {"100 °C": {"PBEsol": -55.9}, "300 °C": {"PBEsol": -36.6}, "400 °C": {"PBEsol": -31.4}}}, "Si": {"set mainly, in r²SCAN at 300 °C, by the": "Ca antisite with a vacancy", "activation energy, eV": {"r²SCAN": 4.4, "PBEsol": 4.0, "RPBE": 3.32, "spread": "1.08 eV, or 28% of their mean size"}, "r²SCAN prefactor, cm²/s": 0.03, "r²SCAN activation volume, in atoms' volumes": -0.07, "log10 of D, in cm²/s": {"100 °C": {"PBEsol": -55.6}, "300 °C": {"PBEsol": -36.3}, "400 °C": {"PBEsol": -31.1}}}, "whole formula units": {"set mainly, in r²SCAN at 300 °C, by the": "Si vacancy", "activation energy, eV": {"r²SCAN": 5.5, "PBEsol": 4.63, "RPBE": 4.98, "spread": "0.87 eV, or 17% of their mean size"}, "r²SCAN prefactor, cm²/s": 50.0, "r²SCAN activation volume, in atoms' volumes": 0.49, "log10 of D, in cm²/s": {"100 °C": {"RPBE": -62.7}, "400 °C": {"RPBE": -33.5}}}}}, "0.2 at.% more Si": {"in the basal plane": {"each carrier's activation energy at its limiting saddle, eV": {"Ca vacancy": {"r²SCAN": 1.22, "PBEsol": 1.33, "RPBE": 1.11}, "Si vacancy": {"r²SCAN": 1.84, "PBEsol": 1.55, "RPBE": 1.47}, "Ca antisite with a vacancy": {"r²SCAN": 7.46, "PBEsol": 7.11, "RPBE": 6.46}, "Si antisite with a vacancy": {"r²SCAN": 1.11, "PBEsol": 0.89, "RPBE": 1.03}, "divacancy": {"r²SCAN": 2.16, "PBEsol": 2.37, "RPBE": 1.86}, "Ca interstitial": {"r²SCAN": 5.87, "PBEsol": 5.05, "RPBE": 5.08}, "Si interstitial": {"r²SCAN": 2.02, "PBEsol": 1.41, "RPBE": 1.75}}, "Ca": {"set mainly, in r²SCAN at 300 °C, by the": "Ca vacancy", "activation energy, eV": {"r²SCAN": 1.2, "PBEsol": 0.85, "RPBE": 1.1, "spread": "0.36 eV, or 34% of their mean size"}, "r²SCAN prefactor, cm²/s": 0.0003, "r²SCAN activation volume, in atoms' volumes": 0.04, "log10 of D, in cm²/s": {"100 °C": {"r²SCAN": -19.7, "PBEsol": -17.5, "RPBE": -18.3, "spread": 2.2}, "300 °C": {"r²SCAN": -14.1, "PBEsol": -13.5, "RPBE": -13.2, "spread": 0.9}, "400 °C": {"r²SCAN": -12.6, "PBEsol": -12.4, "RPBE": -11.7, "spread": 0.9}}}, "Si": {"set mainly, in r²SCAN at 300 °C, by the": "Si antisite with a vacancy", "shares in that control, as d ln D / d ln(the carrier's rate)": {"Si vacancy": 0.38, "Si antisite with a vacancy": 0.62}, "activation energy, eV": {"r²SCAN": 1.35, "PBEsol": 1.41, "RPBE": 1.47, "spread": "0.13 eV, or 9% of their mean size"}, "r²SCAN prefactor, cm²/s": 9e-05, "r²SCAN activation volume, in atoms' volumes": -0.58, "log10 of D, in cm²/s": {"100 °C": {"r²SCAN": -21.1, "PBEsol": -18.4, "RPBE": -19.8, "spread": 2.7}, "300 °C": {"r²SCAN": -15.9, "PBEsol": -13.4, "RPBE": -13.0, "spread": 2.9}, "400 °C": {"r²SCAN": -13.8, "PBEsol": -11.5, "RPBE": -11.1, "spread": 2.7}}}, "whole formula units": {"set mainly, in r²SCAN at 300 °C, by the": "Si antisite with a vacancy", "shares in that control, as d ln D / d ln(the carrier's rate)": {"Ca vacancy": 0.1, "Si vacancy": 0.4, "Si antisite with a vacancy": 0.5}, "activation energy, eV": {"r²SCAN": 1.38, "PBEsol": 1.3, "RPBE": 1.33, "spread": "0.08 eV, or 6% of their mean size"}, "r²SCAN prefactor, cm²/s": 0.0002, "r²SCAN activation volume, in atoms' volumes": -0.39, "log10 of D, in cm²/s": {"100 °C": {"r²SCAN": -21.2, "PBEsol": -20.2, "RPBE": -19.7, "spread": 1.5}, "300 °C": {"r²SCAN": -15.7, "PBEsol": -13.6, "RPBE": -13.1, "spread": 2.6}, "400 °C": {"r²SCAN": -13.7, "PBEsol": -12.0, "RPBE": -11.4, "spread": 2.3}}}}, "along c": {"each carrier's activation energy at its limiting saddle, eV": {"Ca vacancy": {"r²SCAN": 5.44, "PBEsol": 5.39, "RPBE": 4.75}, "Si vacancy": {"r²SCAN": 6.69, "PBEsol": 5.83, "RPBE": 5.77}, "Ca antisite with a vacancy": {"r²SCAN": 9.32, "PBEsol": 8.92, "RPBE": 8.06}, "Si antisite with a vacancy": {"r²SCAN": 3.78, "PBEsol": 3.42, "RPBE": 3.35}, "divacancy": {"r²SCAN": 4.72, "PBEsol": 4.93, "RPBE": 4.08}, "Ca interstitial": {"r²SCAN": 7.98, "PBEsol": 7.31, "RPBE": 6.9}, "Si interstitial": "no route found"}, "Ca": {"set mainly, in r²SCAN at 300 °C, by the": "Si antisite with a vacancy", "activation energy, eV": {"r²SCAN": 3.78, "PBEsol": 3.42, "RPBE": 3.37, "spread": "0.41 eV, or 12% of their mean size"}, "r²SCAN prefactor, cm²/s": 0.0005, "r²SCAN activation volume, in atoms' volumes": -0.63, "log10 of D, in cm²/s": {"100 °C": {"r²SCAN": -54.4, "PBEsol": -49.6, "RPBE": -48.6, "spread": 5.8}, "300 °C": {"r²SCAN": -36.6, "PBEsol": -33.5}, "400 °C": {"r²SCAN": -31.6, "PBEsol": -29.0, "RPBE": -28.3, "spread": 3.3}}}, "Si": {"set mainly, in r²SCAN at 300 °C, by the": "Si antisite with a vacancy", "activation energy, eV": {"r²SCAN": 3.78, "PBEsol": 3.42, "RPBE": 3.42, "spread": "0.36 eV, or 10% of their mean size"}, "r²SCAN prefactor, cm²/s": 6e-05, "r²SCAN activation volume, in atoms' volumes": -0.63, "log10 of D, in cm²/s": {"100 °C": {"r²SCAN": -55.3, "PBEsol": -50.5, "RPBE": -49.5, "spread": 5.8}, "300 °C": {"r²SCAN": -37.5, "PBEsol": -34.4, "RPBE": -33.7, "spread": 3.8}, "400 °C": {"r²SCAN": -32.5, "PBEsol": -29.9, "RPBE": -29.1, "spread": 3.4}}}, "whole formula units": {"set mainly, in r²SCAN at 300 °C, by the": "divacancy", "activation energy, eV": {"r²SCAN": 4.72, "PBEsol": 4.93, "RPBE": 4.07, "spread": "0.85 eV, or 19% of their mean size"}, "r²SCAN prefactor, cm²/s": 30.0, "r²SCAN activation volume, in atoms' volumes": 2.31, "log10 of D, in cm²/s": {"100 °C": {"r²SCAN": -62.2, "PBEsol": -65.0, "RPBE": -53.6, "spread": 11.4}, "300 °C": {"r²SCAN": -40.0, "PBEsol": -41.8, "RPBE": -34.4, "spread": 7.4}, "400 °C": {"r²SCAN": -33.8, "PBEsol": -35.4, "RPBE": -29.1, "spread": 6.3}}}}}}, "for reference, copper, calculated alike": {"set mainly, in r²SCAN at 300 °C, by the": "Cu vacancy", "activation energy, eV": {"r²SCAN": 1.96, "PBEsol": 2.07, "RPBE": 1.68, "spread": "0.39 eV, or 20% of their mean size"}, "r²SCAN prefactor, cm²/s": 0.05, "r²SCAN activation volume, in atoms' volumes": 0.83, "log10 of D, in cm²/s": {"100 °C": {"r²SCAN": -27.8, "PBEsol": -29.3, "RPBE": -24.1, "spread": 5.2}, "300 °C": {"r²SCAN": -18.6, "PBEsol": -19.5, "RPBE": -16.1, "spread": 3.4}, "400 °C": {"r²SCAN": -16.0, "PBEsol": -16.8, "RPBE": -13.9, "spread": 2.9}}}, "doubts": ["Some of these results are doubtful; see the notes after them."], "notes_on_the_results": {"doubts": ["For the Ca vacancy: The potential's search left paths untried or unsettled that might be lower along c.", "For the Si vacancy: The potential's search left paths untried or unsettled that might be lower along c. One of its main hops, in some method, has a prefactor that is about a hundredfold or more from our hops' median. We haven't tested whether the harmonic approximation holds there, so what it carries may be far off.", "For the Ca antisite with a vacancy: The potential's search left paths untried or unsettled that might be lower. From r²SCAN with 96 sites to r²SCAN with the 150 that are used, its barrier along c goes from 4.69 to 4.54 eV. That may come from the cell, or from a form or route that one search missed. One of its main hops, in some method, has a prefactor that is about a hundredfold or more from our hops' median. We haven't tested whether the harmonic approximation holds there, so what it carries may be far off.", "For the Si antisite with a vacancy: The potential's search left paths untried or unsettled that might be lower.", "For the divacancy: The potential's search left paths untried or unsettled that might be lower.", "For the Ca interstitial: The potential's search left paths untried or unsettled that might be lower along c."]}}